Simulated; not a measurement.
{"material": "I222 Ag₂BaSnSe₄(010) on Pnma PbBi₂S₄(100)", "family": "junctions of semiconductors and insulators", "design": {"substrate": "PbBi2S4", "film": "Ag2BaSnSe4", "fit": 1}, "method": "One abrupt interface between two stoichiometric slabs in vacuum, at 0 K, with the film strained to the substrate. Indices are on the axes of each space group's standard setting. Each crystal was relaxed beforehand in r²SCAN+rVV10 in VASP. The learned potential PET-MAD ranked its faces and endings, and with D3 chose the arrangement, and but for magnetic metals and some other magnets set the film's thinning and inner displacements and each slab's far face, which DFT holds as they are. r²SCAN+rVV10 in our DFT code (PAW, 480 eV, dipole correction) relaxed up to 6 Å on each side of the interface, and the same atoms of each slab alone, for up to three pairs of endings. The values are those of the pair with the highest work of separation less the cost of its two cuts, which is the potential's less what the bare slabs gain in DFT. Band edges are those of the unstrained bulk crystals in HSE06, plus any spin–orbit shift, lined up by the atoms' potentials in each slab's middle, and followed to the interface along any field there. The spin–orbit shifts of PbBi₂S₄ are HSE06's own, on that build. They're how far the whole zone's edges move, against the mean potential, when the coupling is turned on. The spin–orbit shifts of Ag₂BaSnSe₄ are from r²SCAN in VASP.", "check_against_measurements": {"summary": "The valence offsets were compared with published measurements on 103 pairs, whatever face was measured, and the conduction offsets on 40, many of them derived from measured gaps. They were 0.91 and 0.93 eV off (root mean square). Half of the valence offsets were within 0.38 eV, but 19 missed by over 1 eV, and the worst by 3.9 eV. Sorted afterwards, those with a face that is said to be made neutral by a partly filled plane, or with a warning of a field, did no better than predicting no change, and those with a gap of over 6 eV were about 1.2 eV off. The work and the dipole are unchecked. About a fifth of the library was added after this comparison: most of its magnets, ordered alloys and semimetals, every crystal of over 24 atoms, and those with Pr, Nd or a noble gas.", "properties": {"valence offset": {"bar": "missed, with a mean error in a change of 0.92 eV, against a bar of 0.35 and 1.76 for predicting no change", "least_change_taken_as_resolved": "0.95 eV"}, "conduction offset": {"bar": "missed, with a mean error in a change of 0.70 eV, against a bar of 0.35 and 1.42 for predicting no change", "least_change_taken_as_resolved": "0.95 eV"}}}, "warnings": ["Only those faces of PbBi₂S₄ that have small cells were tried, so it may have one of lower energy.", "Nothing tests how far the two crystals would react in time, or whether this interface could be grown. Other faces, endings or oxygen contents can give very different values."], "caution": "Some of these results are doubtful; see the notes after them.", "substrate": {"formula": "PbBi2S4", "space_group": "Pnma", "lattice_lengths_A": [11.753, 4.082, 14.526], "face": "(100)", "cells_in_the_ending": 1, "outer_planes_before_relaxing": "S, Bi at 0.7 Å, BiS at 1.2 Å, S at 1.7 Å", "on_the_relaxed_bare_face": "each element's outermost atom lies at a depth of 0.0 Å for S, 0.7 Å for Bi and 4.6 Å for Pb", "hse06_gap_eV": 1.12, "r2scan_rvv10_gap_without_spin_orbit_coupling_eV": 1.34, "spin_orbit_coupling_included": true, "bare_ionisation_energy_eV": 5.64, "bare_electron_affinity_eV": 4.51}, "film": {"formula": "Ag2BaSnSe4", "space_group": "I222", "lattice_lengths_A": [7.139, 7.479, 8.349], "face": "(010)", "cells_in_the_ending": 1, "outer_planes_before_relaxing": "Se₂, Ag₂BaSn at 1.5 Å, Se₂ at 3.0 Å", "on_the_relaxed_bare_face": "each element's outermost atom lies at a depth of 0.0 Å for Se, 1.4 Å for Sn, 1.6 Å for Ag and 1.6 Å for Ba", "note": "The lattice lengths are the unstrained crystal's, and the bare levels the strained film's.", "hse06_gap_eV": 0.87, "r2scan_rvv10_gap_without_spin_orbit_coupling_eV": 0.39, "spin_orbit_coupling_included": true, "bare_ionisation_energy_eV": 5.03, "bare_electron_affinity_eV": 4.16}, "fit": "2 cells of Ag₂BaSnSe₄(010) on 2 of PbBi₂S₄(100), with [001] along [010], in 118.6 Å² and 208 atoms; the film is strained by +1.7% and −2.2% in the plane and +0.0% along its normal", "values": {"valence_offset_eV": 0.76, "conduction_offset_eV": 0.51, "work_of_separation_J_per_m2": 0.33, "shortest_distance_across_A": 2.52, "interface_dipole_eV": 0.15, "alignment": "staggered (type II), with the lower conduction edge in PbBi₂S₄ and the higher valence edge in Ag₂BaSnSe₄"}, "standard_errors": {}, "definitions": {"valence_offset_eV": "The film's valence edge less the substrate's.", "conduction_offset_eV": "The film's conduction edge less the substrate's.", "work_of_separation_J_per_m2": "The energy to part the interface into two relaxed slabs, with the film still strained.", "shortest_distance_across_A": "The shortest distance between an atom of the substrate and one of the film.", "interface_dipole_eV": "How far joining raises the film's levels against the substrate's, from where a common vacuum level puts them."}, "search": ["the learned potential PET-MAD, with D3's dispersion, relaxed 30 placings of 3 pairs of endings, and has a work of separation of 0.34 J/m² for this one", "PbBi₂S₄ ends, before relaxing and in one cell of its face, in S, Bi at 0.7 Å, BiS at 1.2 Å, S at 1.7 Å", "Ag₂BaSnSe₄ ends, before relaxing and in one cell of its face, in Se₂, Ag₂BaSn at 1.5 Å, Se₂ at 3.0 Å", "Ag₂BaSnSe₄ is chiral, and the search may have laid it in either hand"], "other_endings": ["in the same DFT with PbBi₂S₄ ending in PbS, S at 1.0 Å, Bi at 1.7 Å, BiS at 2.2 Å (the cut goes through a plane of Pb₂S₂, and leaves it partly filled, with PbS), which ranks 0.04 J/m² behind: valence offset +1.09 eV, conduction offset +0.84 eV, dipole +0.42 eV and work of separation 0.26 J/m², with a bare ionisation energy of 5.70 eV for PbBi₂S₄ and Ag–S nearest across (its joined cell's furthest atom, of S, moved 2.02 Å; less sure, for a rearranged joined cell and the start of a reaction or of mixing)", "in the same DFT with PbBi₂S₄ ending in Pb₂S₂, S at 1.1 Å, Bi at 1.9 Å, BiS at 2.4 Å, which ranks 0.05 J/m² behind: valence offset +0.57 eV, conduction offset +0.32 eV, dipole −0.16 eV and work of separation 0.28 J/m², with a bare ionisation energy of 5.76 eV for PbBi₂S₄ and Ag–S nearest across (its joined cell's furthest atom, of Ag, moved 0.98 Å)"], "bonding": "shortest distance across 2.52 Å (Ag–S, the film's atom first); contacts within 1.17 times their covalent radii and 0.7 Å of both atoms' shortest: Ag–S 1.7 per nm² at 2.52–2.56 Å, Se–Bi 1.7 per nm² at 3.06–3.08 Å", "structure": {"cell_A": [[8.163, 0.0, 0.0], [0.0, 14.526, 0.0], [0.0, 0.0, 60.48]], "symbols": "S Pb Pb S S Bi Bi S S S S Bi Bi S S Pb Pb S S Bi Bi S S S S Bi Bi S S Pb Pb S S Bi Bi S S S S Bi Bi S S Pb Pb S S Bi Bi S S S S Bi Bi S S Pb Pb S S Bi Bi S S S S Bi Bi S S Pb Pb S S Bi Bi S S S S Bi Bi S S Pb Pb S S Bi Bi S S S S Bi Bi S S Pb Pb S S Bi Bi S S S S Bi Bi S Se Se Ag Ag Ba Sn Se Se Se Se Ag Ag Ba Sn Se Se Se Se Ag Ag Ba Sn Se Se Se Se Ag Ag Ba Sn Se Se Se Se Ag Ag Ba Sn Se Se Se Se Ag Ag Ba Sn Se Se Se Se Ag Ag Ba Sn Se Se Se Se Ag Ag Ba Sn Se Se Se Se Ag Ag Ba Sn Se Se Se Se Ag Ag Ba Sn Se Se Se Se Ag Ag Ba Sn Se Se Se Se Ag Ag Ba Sn Se Se", "substrate_atoms": 112, "positions_from_the_learned_potential_A": [[3.06, 9.95, 7.18], [1.02, 11.63, 7.95], [3.11, 4.82, 7.64], [1.01, 2.71, 7.57], [1.01, 6.89, 8.56], [3.08, 1.62, 9.27], [3.06, 8.67, 9.43], [3.06, 13.26, 9.72], [3.06, 4.17, 10.29], [1.01, 10.34, 10.44], [1.01, 1.34, 11.15], [1.02, 5.76, 11.27], [1.01, 13.18, 11.57], [3.06, 7.44, 12.37], [3.06, 11.62, 13.24], [1.02, 9.48, 13.35], [3.06, 2.21, 13.4], [1.02, 4.36, 13.52], [1.02, 0.18, 14.38], [3.06, 5.85, 15.11], [3.06, 12.95, 15.52], [3.06, 8.59, 15.69], [3.06, 3.1, 16.11], [1.02, 11.43, 16.52], [1.02, 5.94, 16.94], [1.02, 1.58, 17.11], [1.02, 8.68, 17.51], [3.06, 14.35, 18.25], [3.06, 10.17, 19.11], [1.02, 12.31, 19.23], [3.06, 5.05, 19.28], [1.02, 2.91, 19.39], [1.02, 7.08, 20.26], [3.06, 1.42, 20.99], [3.06, 8.84, 21.4], [3.06, 13.2, 21.56], [3.06, 4.16, 21.98], [1.02, 10.36, 22.4], [1.02, 1.33, 22.82], [1.02, 5.68, 22.98], [1.02, 13.11, 23.39], [3.06, 7.44, 24.12], [3.09, 11.7, 25.03], [1.03, 9.58, 25.07], [3.04, 2.26, 25.24], [1.02, 4.37, 25.28], [1.01, 0.22, 26.47], [3.13, 5.67, 27.15], [3.03, 12.85, 27.52], [3.21, 8.6, 27.42], [3.03, 3.11, 27.88], [0.98, 11.32, 28.23], [1.0, 5.98, 28.88], [0.91, 1.46, 28.94], [1.06, 8.69, 29.13], [3.05, 0.01, 29.89], [7.14, 9.95, 7.18], [5.1, 11.63, 7.95], [7.19, 4.82, 7.64], [5.09, 2.71, 7.57], [5.09, 6.89, 8.56], [7.16, 1.62, 9.27], [7.15, 8.67, 9.43], [7.14, 13.26, 9.72], [7.14, 4.17, 10.29], [5.1, 10.34, 10.44], [5.1, 1.34, 11.15], [5.1, 5.76, 11.27], [5.1, 13.18, 11.57], [7.14, 7.44, 12.37], [7.14, 11.62, 13.24], [5.1, 9.48, 13.35], [7.14, 2.21, 13.4], [5.1, 4.36, 13.52], [5.1, 0.18, 14.38], [7.14, 5.85, 15.11], [7.14, 12.95, 15.52], [7.14, 8.59, 15.69], [7.14, 3.1, 16.11], [5.1, 11.43, 16.52], [5.1, 5.94, 16.94], [5.1, 1.58, 17.11], [5.1, 8.68, 17.51], [7.14, 14.35, 18.25], [7.14, 10.17, 19.11], [5.1, 12.31, 19.23], [7.14, 5.05, 19.28], [5.1, 2.91, 19.39], [5.1, 7.08, 20.26], [7.14, 1.42, 20.99], [7.14, 8.84, 21.4], [7.14, 13.2, 21.56], [7.14, 4.16, 21.98], [5.1, 10.36, 22.4], [5.1, 1.33, 22.82], [5.1, 5.68, 22.98], [5.1, 13.11, 23.39], [7.14, 7.44, 24.12], [7.13, 11.62, 24.9], [5.12, 9.45, 25.01], [7.16, 2.29, 25.21], [5.09, 4.37, 25.28], [5.06, 0.36, 26.6], [7.15, 5.7, 27.11], [7.1, 12.8, 27.43], [7.13, 8.66, 27.54], [7.13, 3.14, 27.82], [5.1, 11.44, 28.66], [5.15, 5.94, 28.94], [5.05, 1.57, 28.91], [5.1, 8.77, 29.15], [7.11, 14.24, 29.73], [3.75, 1.05, 53.3], [6.9, 5.43, 53.3], [6.77, 3.41, 51.74], [3.89, 3.06, 51.75], [1.25, 14.12, 51.67], [5.33, 14.14, 51.94], [3.92, 5.29, 50.45], [6.74, 1.18, 50.45], [7.97, 4.76, 49.47], [2.69, 1.72, 49.48], [2.74, 14.12, 48.02], [7.93, 14.14, 48.02], [5.33, 3.24, 48.03], [1.25, 3.23, 48.04], [7.98, 1.75, 46.56], [2.69, 4.72, 46.56], [3.9, 1.11, 45.75], [6.77, 5.36, 45.76], [6.82, 3.23, 44.28], [3.85, 3.25, 44.28], [1.25, 14.13, 44.29], [5.34, 14.13, 44.3], [3.9, 5.38, 42.82], [6.77, 1.09, 42.82], [7.98, 4.75, 42.01], [2.69, 1.73, 42.02], [2.74, 14.12, 40.54], [7.93, 14.14, 40.54], [5.33, 3.24, 40.55], [1.25, 3.23, 40.56], [7.98, 1.75, 39.08], [2.69, 4.72, 39.08], [3.9, 1.11, 38.27], [6.77, 5.36, 38.28], [6.84, 3.19, 36.84], [3.84, 3.21, 36.79], [1.26, 14.15, 36.72], [5.34, 14.13, 36.8], [3.9, 5.37, 35.39], [6.81, 1.07, 35.34], [0.02, 4.76, 34.58], [2.82, 1.49, 34.24], [2.77, 6.75, 33.07], [8.01, 6.86, 33.17], [5.44, 3.31, 33.31], [1.49, 3.32, 33.02], [7.94, 2.08, 31.67], [3.05, 4.71, 31.58], [3.75, 8.31, 53.3], [6.9, 12.69, 53.3], [6.77, 10.67, 51.74], [3.89, 10.33, 51.75], [1.25, 6.86, 51.67], [5.33, 6.87, 51.94], [3.92, 12.55, 50.45], [6.74, 8.44, 50.45], [7.97, 12.02, 49.47], [2.69, 8.98, 49.48], [2.74, 6.86, 48.02], [7.93, 6.88, 48.02], [5.33, 10.5, 48.03], [1.25, 10.5, 48.04], [7.98, 9.01, 46.56], [2.69, 11.98, 46.56], [3.9, 8.38, 45.75], [6.77, 12.62, 45.76], [6.82, 10.49, 44.28], [3.85, 10.51, 44.28], [1.25, 6.87, 44.29], [5.34, 6.87, 44.3], [3.9, 12.65, 42.82], [6.77, 8.35, 42.82], [7.98, 12.01, 42.01], [2.69, 8.99, 42.02], [2.74, 6.86, 40.54], [7.93, 6.88, 40.54], [5.33, 10.5, 40.55], [1.25, 10.5, 40.56], [7.98, 9.01, 39.08], [2.69, 11.98, 39.08], [3.9, 8.38, 38.27], [6.77, 12.62, 38.28], [6.81, 10.51, 36.83], [3.82, 10.54, 36.84], [1.25, 6.86, 36.88], [5.34, 6.87, 36.84], [3.85, 12.65, 35.34], [6.77, 8.39, 35.38], [7.92, 12.22, 34.13], [2.52, 8.87, 34.48], [2.69, 14.09, 32.4], [7.9, 13.87, 32.13], [5.2, 10.52, 33.3], [1.13, 10.42, 32.97], [7.58, 8.89, 31.69], [2.77, 11.49, 31.44]], "relaxed_positions_A": [[3.06, 9.95, 7.18], [1.02, 11.63, 7.95], [3.11, 4.82, 7.64], [1.01, 2.71, 7.57], [1.01, 6.89, 8.56], [3.08, 1.62, 9.27], [3.06, 8.67, 9.43], [3.06, 13.26, 9.72], [3.06, 4.17, 10.29], [1.01, 10.34, 10.44], [1.01, 1.34, 11.15], [1.02, 5.76, 11.27], [1.01, 13.18, 11.57], [3.06, 7.44, 12.37], [3.06, 11.62, 13.24], [1.02, 9.48, 13.35], [3.06, 2.21, 13.4], [1.02, 4.36, 13.52], [1.02, 0.18, 14.38], [3.06, 5.85, 15.11], [3.06, 12.95, 15.52], [3.06, 8.59, 15.69], [3.06, 3.1, 16.11], [1.02, 11.43, 16.52], [1.02, 5.94, 16.94], [1.02, 1.58, 17.11], [1.02, 8.68, 17.51], [3.06, 14.35, 18.25], [3.06, 10.17, 19.11], [1.02, 12.31, 19.23], [3.06, 5.05, 19.28], [1.02, 2.91, 19.39], [1.02, 7.08, 20.26], [3.06, 1.42, 20.99], [3.06, 8.84, 21.4], [3.06, 13.2, 21.56], [3.06, 4.16, 21.98], [1.02, 10.36, 22.4], [1.02, 1.33, 22.82], [1.02, 5.68, 22.98], [1.02, 13.11, 23.39], [3.06, 7.44, 24.12], [3.09, 11.7, 25.03], [1.02, 9.55, 25.05], [3.04, 2.26, 25.22], [1.02, 4.37, 25.28], [1.01, 0.22, 26.47], [3.12, 5.67, 27.13], [3.04, 12.83, 27.5], [3.21, 8.61, 27.4], [3.02, 3.1, 27.88], [0.98, 11.34, 28.25], [1.01, 6.0, 28.85], [0.92, 1.43, 28.92], [1.08, 8.71, 29.11], [3.06, 0.01, 29.89], [7.14, 9.95, 7.18], [5.1, 11.63, 7.95], [7.19, 4.82, 7.64], [5.09, 2.71, 7.57], [5.09, 6.89, 8.56], [7.16, 1.62, 9.27], [7.15, 8.67, 9.43], [7.14, 13.26, 9.72], [7.14, 4.17, 10.29], [5.1, 10.34, 10.44], [5.1, 1.34, 11.15], [5.1, 5.76, 11.27], [5.1, 13.18, 11.57], [7.14, 7.44, 12.37], [7.14, 11.62, 13.24], [5.1, 9.48, 13.35], [7.14, 2.21, 13.4], [5.1, 4.36, 13.52], [5.1, 0.18, 14.38], [7.14, 5.85, 15.11], [7.14, 12.95, 15.52], [7.14, 8.59, 15.69], [7.14, 3.1, 16.11], [5.1, 11.43, 16.52], [5.1, 5.94, 16.94], [5.1, 1.58, 17.11], [5.1, 8.68, 17.51], [7.14, 14.35, 18.25], [7.14, 10.17, 19.11], [5.1, 12.31, 19.23], [7.14, 5.05, 19.28], [5.1, 2.91, 19.39], [5.1, 7.08, 20.26], [7.14, 1.42, 20.99], [7.14, 8.84, 21.4], [7.14, 13.2, 21.56], [7.14, 4.16, 21.98], [5.1, 10.36, 22.4], [5.1, 1.33, 22.82], [5.1, 5.68, 22.98], [5.1, 13.11, 23.39], [7.14, 7.44, 24.12], [7.13, 11.63, 24.91], [5.12, 9.44, 25.0], [7.16, 2.29, 25.19], [5.09, 4.36, 25.28], [5.07, 0.36, 26.57], [7.15, 5.68, 27.1], [7.1, 12.78, 27.42], [7.13, 8.67, 27.53], [7.14, 3.13, 27.82], [5.1, 11.44, 28.66], [5.14, 5.95, 28.92], [5.05, 1.57, 28.89], [5.1, 8.75, 29.14], [7.1, 14.23, 29.74], [3.75, 1.05, 53.3], [6.9, 5.43, 53.29], [6.78, 3.41, 51.74], [3.89, 3.07, 51.74], [1.25, 14.13, 51.66], [5.33, 14.14, 51.94], [3.92, 5.3, 50.45], [6.75, 1.19, 50.45], [7.97, 4.76, 49.47], [2.69, 1.72, 49.47], [2.74, 14.13, 48.01], [7.93, 14.15, 48.02], [5.33, 3.24, 48.03], [1.26, 3.24, 48.03], [7.98, 1.76, 46.55], [2.69, 4.73, 46.55], [3.9, 1.12, 45.75], [6.77, 5.36, 45.75], [6.82, 3.23, 44.27], [3.85, 3.25, 44.28], [1.25, 14.14, 44.29], [5.34, 14.14, 44.29], [3.9, 5.39, 42.81], [6.77, 1.1, 42.81], [7.98, 4.75, 42.01], [2.69, 1.73, 42.01], [2.74, 14.13, 40.53], [7.93, 14.15, 40.54], [5.33, 3.24, 40.55], [1.26, 3.24, 40.55], [7.98, 1.76, 39.07], [2.69, 4.73, 39.07], [3.9, 1.12, 38.27], [6.77, 5.36, 38.27], [6.84, 3.2, 36.82], [3.85, 3.19, 36.76], [1.25, 14.16, 36.7], [5.34, 14.14, 36.8], [3.91, 5.37, 35.4], [6.8, 1.07, 35.33], [0.03, 4.76, 34.6], [2.82, 1.49, 34.24], [2.76, 6.76, 33.08], [8.02, 6.86, 33.19], [5.45, 3.32, 33.28], [1.48, 3.32, 33.03], [7.95, 2.06, 31.69], [3.03, 4.72, 31.58], [3.75, 8.32, 53.3], [6.9, 12.7, 53.29], [6.78, 10.68, 51.74], [3.89, 10.33, 51.74], [1.25, 6.87, 51.66], [5.33, 6.88, 51.94], [3.92, 12.56, 50.45], [6.75, 8.45, 50.45], [7.97, 12.02, 49.47], [2.69, 8.98, 49.47], [2.74, 6.87, 48.01], [7.93, 6.89, 48.02], [5.33, 10.51, 48.03], [1.26, 10.5, 48.03], [7.98, 9.02, 46.55], [2.69, 11.99, 46.55], [3.9, 8.38, 45.75], [6.77, 12.63, 45.75], [6.82, 10.5, 44.27], [3.85, 10.52, 44.28], [1.25, 6.87, 44.29], [5.34, 6.87, 44.29], [3.9, 12.65, 42.81], [6.77, 8.36, 42.81], [7.98, 12.01, 42.01], [2.69, 9.0, 42.01], [2.74, 6.87, 40.53], [7.93, 6.89, 40.54], [5.33, 10.51, 40.55], [1.26, 10.5, 40.55], [7.98, 9.02, 39.07], [2.69, 11.99, 39.07], [3.9, 8.38, 38.27], [6.77, 12.63, 38.27], [6.79, 10.51, 36.83], [3.82, 10.53, 36.82], [1.26, 6.88, 36.87], [5.35, 6.88, 36.84], [3.85, 12.65, 35.35], [6.76, 8.4, 35.38], [7.94, 12.24, 34.13], [2.52, 8.87, 34.48], [2.66, 14.1, 32.38], [7.9, 13.86, 32.1], [5.21, 10.55, 33.26], [1.13, 10.42, 32.96], [7.59, 8.89, 31.71], [2.75, 11.49, 31.42]], "largest_force_eV_per_A": 0.054}, "notes_on_the_results": {"warnings": ["The comparison with measurements had no search of the whole zone, and took every spin–orbit shift from r²SCAN, so it doesn't test how the edges of PbBi₂S₄ are found here."]}, "run_times": ["structure search with the learned potential PET-MAD and D3 (208 atoms): 797 s on 16 vCPUs (AMD EPYC).", "r²SCAN+rVV10 potentials and edges of a bulk crystal in our DFT code, 2 runs (8 to 28 atoms): 8 to 18 s each on 16 vCPUs (AMD EPYC, Intel Xeon).", "HSE06 band edges of a bulk crystal in our DFT code (28 atoms): 17 s on 60 vCPUs (AMD EPYC).", "HSE06 band edges of a bulk crystal in our DFT code (8 atoms): 16 s on 16 vCPUs (AMD EPYC).", "r²SCAN+rVV10 relaxation of a slab in our DFT code, 7 runs (96 to 208 atoms): 86 to 1,812 s each on 16 vCPUs (Intel Xeon).", "r²SCAN+rVV10 single point of a slab in our DFT code, 3 runs (208 atoms): 240 to 407 s each on 60 vCPUs (AMD EPYC, Intel Xeon).", "r²SCAN+rVV10 single point of a slab in our DFT code, 4 runs (96 to 112 atoms): 98 to 153 s each on 16 vCPUs (AMD EPYC, Intel Xeon).", "HSE06 band edges of PbBi₂S₄, at listed points and over the zone, in our DFT code (28 atoms): 31 s on 16 vCPUs (AMD EPYC).", "HSE06 band edges of PbBi₂S₄ over the zone, without and with spin–orbit coupling, each started from r²SCAN, in our DFT code (28 atoms): 359 s on 16 vCPUs (Intel Xeon).", "HSE06 band edges of Ag₂BaSnSe₄, at listed points and over the zone, in our DFT code (8 atoms): 20 s on 16 vCPUs (AMD EPYC)."]}